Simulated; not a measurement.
{"material": "Fm-3m Li₂Te(111) on Cmc2₁ BaMgF₄(010)", "family": "junctions of semiconductors and insulators", "design": {"substrate": "BaMgF4", "film": "Li2Te", "fit": 1}, "method": "One abrupt interface between two stoichiometric slabs in vacuum, at 0 K, with the film strained to the substrate. Each crystal was relaxed beforehand in r²SCAN+rVV10 in VASP. The learned potential PET-MAD ranked its faces and endings, and with D3 chose the arrangement, and but for a ferromagnet set the film's thinning and inner displacements and each slab's far face, which DFT holds as they are. r²SCAN+rVV10 in our DFT code (PAW, 480 eV, dipole correction) relaxed up to 6 Å on each side of the interface, and the same atoms of each slab alone, for up to three pairs of endings. The values are those of the pair with the highest work of separation less what its two cuts cost in the potential. Band edges are those of the unstrained bulk crystals in HSE06, plus any spin–orbit shift from r²SCAN in VASP, lined up by the atoms' potentials in each slab's middle, and followed to the interface along any field there.", "check_against_measurements": {"summary": "The valence offsets were compared with published measurements on 103 pairs, whatever face was measured, and the conduction offsets on 40, many of them derived from measured gaps. They were 0.91 and 0.93 eV off (root mean square). Half of the valence offsets were within 0.38 eV, but 19 missed by over 1 eV, and the worst by 3.9 eV. Sorted afterwards, those with a face that is said to be made neutral by a partly filled plane, or with a warning of a field, did no better than predicting no change, and those with a gap of over 6 eV were about 1.2 eV off. The work and the dipole are unchecked. About a fifth of the library was added after this comparison: most of its magnets, ordered alloys and semimetals, every crystal of over 24 atoms, and those with Pr, Nd or a noble gas.", "properties": {"valence offset": {"bar": "missed, with a mean error in a change of 0.92 eV, against a bar of 0.35 and 1.76 for predicting no change", "least_change_taken_as_resolved": "0.95 eV"}, "conduction offset": {"bar": "missed, with a mean error in a change of 0.70 eV, against a bar of 0.35 and 1.42 for predicting no change", "least_change_taken_as_resolved": "0.95 eV"}}}, "known_limit": "Our DFT code often warns that a k-mesh, which is shifted off Γ, lacks the crystal's symmetry. For 107 bulk crystals with that warning, the HSE06 gaps were within 0.1 eV of VASP's. Its effect on the slabs is untested.", "warnings": ["Nothing tests whether the two crystals would react, or whether this interface could be grown. Other faces, endings or oxygen contents can give very different values."], "substrate": {"formula": "BaMgF4", "space_group": "Cmc2_1", "lattice_lengths_A": [4.108, 14.245, 5.765], "face": "(010)", "cells_in_the_ending": 1, "outer_planes_before_relaxing": "F, F at 0.4 Å, Ba at 0.7 Å, MgF at 1.6 Å", "hse06_gap_eV": 9.46, "spin_orbit_coupling_included": true, "bare_ionisation_energy_eV": 10.17, "bare_electron_affinity_eV": 0.71}, "film": {"formula": "Li2Te", "space_group": "Fm-3m", "lattice_lengths_A": [6.484, 6.484, 6.484], "face": "(111)", "cells_in_the_ending": 1, "outer_planes_before_relaxing": "Li, Te at 0.9 Å, Li at 1.9 Å", "hse06_gap_eV": 2.92, "spin_orbit_coupling_included": true, "bare_ionisation_energy_eV": 4.75, "bare_electron_affinity_eV": 1.83}, "fit": "5 cells of Li₂Te(111) on 4 of BaMgF₄(010), with [1-21] along [100], in 94.7 Å² and 219 atoms; the film is strained by +3.5% and +0.6% in the plane and −0.8% along its normal", "values": {"valence_offset_eV": 5.97, "conduction_offset_eV": -0.58, "work_of_separation_J_per_m2": 0.61, "shortest_distance_across_A": 1.85, "interface_dipole_eV": 0.55, "alignment": "straddling (type I), with the lower conduction edge in Li₂Te and the higher valence edge in Li₂Te"}, "standard_errors": {}, "definitions": {"valence_offset_eV": "The film's valence edge less the substrate's.", "conduction_offset_eV": "The film's conduction edge less the substrate's.", "work_of_separation_J_per_m2": "The energy to part the interface into two relaxed slabs, with the film still strained.", "shortest_distance_across_A": "The shortest distance between an atom of the substrate and one of the film.", "interface_dipole_eV": "How far joining raises the film's levels against the substrate's, from where a common vacuum level puts them."}, "search": ["the learned potential PET-MAD, with D3's dispersion, relaxed 32 placings, and has a work of separation of 0.74 J/m² for this one", "BaMgF₄ ends, before relaxing and in one cell of its face, in F, F at 0.4 Å, Ba at 0.7 Å, MgF at 1.6 Å", "Li₂Te ends, before relaxing and in one cell of its face, in Li, Te at 0.9 Å, Li at 1.9 Å"], "other_endings": [], "bonding": "shortest distance across 1.85 Å (Li–F, the film's atom first); contacts within 1.17 times their covalent radii and 0.7 Å of both atoms' shortest: Li–F 6.3 per nm² at 1.85–2.02 Å, Te–Ba 4.2 per nm² at 3.54–3.79 Å", "structure": {"cell_A": [[-8.217, 0.0, 0.0], [-4.108, -11.529, 0.0], [0.0, 0.0, 51.2]], "symbols": "F F Ba Mg F F F F Mg Ba F F F F Ba Mg F F F F Mg Ba F F F F Ba Mg F F F F Mg Ba F F F F Ba Mg F F F F Mg Ba F F F F Ba Mg F F F F Mg Ba F F F F Ba Mg F F F F Mg Ba F F F F Ba Mg F F F F Mg Ba F F F F Ba Mg F F F F Mg Ba F F F F Ba Mg F F F F Mg Ba F F F F Ba Mg F F F F Mg Ba F F F F Ba Mg F F F F Mg Ba F F F F Ba Mg F F F F Mg Ba F F Li Te Li Li Te Li Li Te Li Li Te Li Li Te Li Li Te Li Li Te Li Li Te Li Li Te Li Li Te Li Li Te Li Li Te Li Li Te Li Li Te Li Li Te Li Li Te Li Li Te Li Li Te Li Li Te Li Li Te Li Li Te Li Li Te Li Li Te Li Li Te Li Li Te Li", "substrate_atoms": 144, "positions_from_the_learned_potential_A": [[-6.16, -1.45, 6.64], [-6.16, -4.33, 7.02], [-8.22, -2.87, 7.5], [-6.16, -0.16, 8.08], [-8.22, -0.19, 8.25], [-6.16, -1.88, 9.16], [-6.16, -4.8, 9.71], [-8.22, -3.1, 10.54], [-6.16, -3.07, 10.69], [-8.22, -0.01, 11.51], [-6.16, -1.57, 11.87], [-6.16, -4.25, 12.24], [-8.22, -1.37, 13.76], [-4.11, -4.45, 14.13], [-6.16, -2.9, 14.49], [-8.22, -0.2, 15.32], [-6.16, -0.22, 15.44], [-8.22, -1.95, 16.24], [-8.22, -4.83, 16.88], [-6.16, -3.11, 17.69], [-8.22, -3.08, 17.81], [-6.16, -0.01, 18.64], [-8.22, -1.57, 18.99], [-4.11, -4.25, 19.36], [-6.16, -1.37, 20.88], [-6.16, -4.45, 21.25], [-8.21, -2.88, 21.54], [-6.17, -0.19, 22.44], [-8.22, -0.19, 22.56], [-6.22, -1.94, 23.38], [-6.18, -4.81, 24.0], [-4.11, -3.05, 24.75], [-6.13, -3.07, 24.98], [-4.08, -0.11, 25.66], [-6.19, -1.49, 26.04], [-6.01, -4.32, 26.49], [-2.05, -1.45, 6.64], [-2.05, -4.33, 7.02], [-4.11, -2.87, 7.5], [-2.05, -0.16, 8.08], [-4.11, -0.19, 8.25], [-2.05, -1.88, 9.16], [-2.05, -4.8, 9.71], [-4.11, -3.1, 10.54], [-2.05, -3.07, 10.69], [-4.11, -0.01, 11.51], [-2.05, -1.57, 11.87], [-2.05, -4.25, 12.24], [-4.11, -1.37, 13.76], [-8.22, -4.45, 14.13], [-2.05, -2.9, 14.49], [-4.11, -0.2, 15.32], [-2.05, -0.22, 15.44], [-4.11, -1.95, 16.24], [-4.11, -4.83, 16.88], [-2.05, -3.11, 17.69], [-4.11, -3.08, 17.81], [-2.05, -0.01, 18.64], [-4.11, -1.57, 18.99], [-8.22, -4.25, 19.36], [-2.05, -1.37, 20.88], [-2.05, -4.45, 21.25], [-4.12, -2.89, 21.56], [-2.05, -0.18, 22.43], [-4.11, -0.23, 22.62], [-2.0, -1.86, 23.46], [-2.02, -4.8, 23.98], [-8.23, -3.13, 24.93], [-2.09, -3.09, 24.93], [-0.03, -0.06, 25.63], [-2.03, -1.65, 26.24], [-2.26, -4.26, 26.47], [-6.16, -7.21, 6.64], [-6.16, -10.1, 7.02], [-8.22, -8.64, 7.5], [-6.16, -5.92, 8.08], [-8.22, -5.96, 8.25], [-6.16, -7.64, 9.16], [-6.16, -10.57, 9.71], [-8.22, -8.86, 10.54], [-6.16, -8.84, 10.69], [-8.22, -5.78, 11.51], [-6.16, -7.33, 11.87], [-6.16, -10.01, 12.24], [-8.22, -7.13, 13.76], [-4.11, -10.21, 14.13], [-6.16, -8.66, 14.49], [-8.22, -5.96, 15.32], [-6.16, -5.99, 15.44], [-8.22, -7.71, 16.24], [-8.22, -10.59, 16.88], [-6.16, -8.87, 17.69], [-8.22, -8.84, 17.81], [-6.16, -5.78, 18.64], [-8.22, -7.33, 18.99], [-4.11, -10.01, 19.36], [-6.16, -7.13, 20.88], [-6.16, -10.21, 21.25], [-8.22, -8.66, 21.56], [-6.17, -5.96, 22.43], [-8.22, -6.02, 22.58], [-6.12, -7.69, 23.42], [-6.15, -10.55, 24.0], [-4.09, -8.83, 25.03], [-6.21, -8.83, 24.99], [-4.11, -5.95, 25.54], [-6.25, -7.29, 26.12], [-6.19, -10.03, 26.52], [-10.27, -7.21, 6.64], [-10.27, -10.1, 7.02], [-4.11, -8.64, 7.5], [-10.27, -5.92, 8.08], [-4.11, -5.96, 8.25], [-10.27, -7.64, 9.16], [-10.27, -10.57, 9.71], [-4.11, -8.86, 10.54], [-10.27, -8.84, 10.69], [-4.11, -5.78, 11.51], [-10.27, -7.33, 11.87], [-10.27, -10.01, 12.24], [-4.11, -7.13, 13.76], [-8.22, -10.21, 14.13], [-10.27, -8.66, 14.49], [-4.11, -5.96, 15.32], [-10.27, -5.99, 15.44], [-4.11, -7.71, 16.24], [-4.11, -10.59, 16.88], [-10.27, -8.87, 17.69], [-4.11, -8.84, 17.81], [-10.27, -5.78, 18.64], [-4.11, -7.33, 18.99], [-8.22, -10.01, 19.36], [-10.27, -7.13, 20.88], [-10.27, -10.21, 21.25], [-4.11, -8.66, 21.56], [-10.26, -5.96, 22.43], [-4.11, -5.97, 22.59], [-10.32, -7.62, 23.56], [-10.29, -10.55, 24.01], [-8.24, -8.92, 24.87], [-10.24, -8.86, 25.11], [-8.21, -5.7, 25.71], [-10.17, -7.33, 26.36], [-10.25, -10.23, 26.57], [-9.83, -6.75, 44.56], [-3.0, -4.45, 43.94], [-4.36, -2.14, 43.01], [-3.0, -4.45, 41.14], [-4.37, -2.14, 40.23], [-9.86, -6.75, 39.31], [-4.37, -2.14, 37.44], [-9.85, -6.75, 36.52], [-3.01, -4.45, 35.6], [-9.85, -6.75, 33.72], [-3.02, -4.44, 32.84], [-4.4, -2.11, 31.84], [-3.04, -4.43, 30.04], [-8.52, -4.56, 29.17], [-10.04, -7.1, 28.26], [-5.72, -9.06, 44.56], [-7.1, -6.76, 43.94], [-8.47, -4.44, 43.01], [-7.11, -6.76, 41.14], [-8.48, -4.45, 40.23], [-5.75, -9.06, 39.31], [-8.48, -4.45, 37.44], [-5.74, -9.06, 36.52], [-7.12, -6.75, 35.6], [-5.74, -9.06, 33.72], [-7.11, -6.75, 32.86], [-8.5, -4.46, 31.9], [-7.13, -6.79, 30.03], [-4.42, -6.71, 29.14], [-5.93, -9.1, 28.1], [-1.61, -2.14, 44.56], [-7.1, -11.37, 43.94], [-8.47, -9.06, 43.01], [-7.11, -11.37, 41.14], [-8.48, -9.06, 40.23], [-1.64, -2.14, 39.31], [-8.48, -9.06, 37.44], [-1.64, -2.14, 36.52], [-7.12, -11.36, 35.6], [-1.63, -2.14, 33.72], [-7.12, -11.38, 32.87], [-8.49, -9.06, 31.98], [-7.1, -11.39, 30.02], [-4.42, -11.34, 29.21], [-2.07, -2.82, 27.75], [-9.83, -11.36, 44.56], [-11.21, -9.06, 43.94], [-4.36, -6.75, 43.01], [-11.22, -9.06, 41.14], [-4.37, -6.75, 40.23], [-9.86, -11.36, 39.31], [-4.37, -6.75, 37.44], [-9.85, -11.36, 36.52], [-11.23, -9.06, 35.6], [-9.85, -11.36, 33.72], [-11.24, -9.04, 32.87], [-4.4, -6.73, 31.9], [-11.3, -9.05, 30.11], [-8.49, -9.07, 29.31], [-10.1, -10.99, 28.33], [-5.72, -4.45, 44.56], [-7.1, -2.14, 43.94], [-4.36, -11.36, 43.01], [-7.11, -2.14, 41.14], [-4.37, -11.36, 40.23], [-5.75, -4.45, 39.31], [-4.37, -11.36, 37.44], [-5.74, -4.45, 36.52], [-7.12, -2.14, 35.6], [-5.74, -4.45, 33.72], [-7.12, -2.15, 32.83], [-4.4, -11.37, 31.92], [-7.19, -2.12, 29.96], [-4.43, -2.03, 29.1], [-5.84, -4.27, 28.3]], "relaxed_positions_A": [[-6.16, -1.45, 6.64], [-6.16, -4.33, 7.02], [-8.22, -2.87, 7.5], [-6.16, -0.16, 8.08], [-8.22, -0.19, 8.25], [-6.16, -1.88, 9.16], [-6.16, -4.8, 9.71], [-8.22, -3.1, 10.54], [-6.16, -3.07, 10.69], [-8.22, -0.01, 11.51], [-6.16, -1.57, 11.87], [-6.16, -4.25, 12.24], [-8.22, -1.37, 13.76], [-4.11, -4.45, 14.13], [-6.16, -2.9, 14.49], [-8.22, -0.2, 15.32], [-6.16, -0.22, 15.44], [-8.22, -1.95, 16.24], [-8.22, -4.83, 16.88], [-6.16, -3.11, 17.69], [-8.22, -3.08, 17.81], [-6.16, -0.01, 18.64], [-8.22, -1.57, 18.99], [-4.11, -4.25, 19.36], [-6.16, -1.37, 20.88], [-6.16, -4.45, 21.25], [-8.21, -2.89, 21.6], [-6.16, -0.19, 22.46], [-8.22, -0.19, 22.54], [-6.22, -1.98, 23.33], [-6.2, -4.82, 24.0], [-4.1, -3.08, 24.68], [-6.12, -3.06, 24.96], [-4.05, -0.04, 25.84], [-6.15, -1.44, 25.95], [-6.01, -4.29, 26.49], [-2.05, -1.45, 6.64], [-2.05, -4.33, 7.02], [-4.11, -2.87, 7.5], [-2.05, -0.16, 8.08], [-4.11, -0.19, 8.25], [-2.05, -1.88, 9.16], [-2.05, -4.8, 9.71], [-4.11, -3.1, 10.54], [-2.05, -3.07, 10.69], [-4.11, -0.01, 11.51], [-2.05, -1.57, 11.87], [-2.05, -4.25, 12.24], [-4.11, -1.37, 13.76], [-8.22, -4.45, 14.13], [-2.05, -2.9, 14.49], [-4.11, -0.2, 15.32], [-2.05, -0.22, 15.44], [-4.11, -1.95, 16.24], [-4.11, -4.83, 16.88], [-2.05, -3.11, 17.69], [-4.11, -3.08, 17.81], [-2.05, -0.01, 18.64], [-4.11, -1.57, 18.99], [-8.22, -4.25, 19.36], [-2.05, -1.37, 20.88], [-2.05, -4.45, 21.25], [-4.12, -2.89, 21.62], [-2.05, -0.18, 22.44], [-4.11, -0.23, 22.58], [-2.0, -1.9, 23.4], [-2.0, -4.81, 23.98], [-8.22, -3.11, 24.9], [-2.09, -3.09, 24.92], [-0.02, -0.05, 25.67], [-2.03, -1.63, 26.2], [-2.26, -4.23, 26.46], [-6.16, -7.21, 6.64], [-6.16, -10.1, 7.02], [-8.22, -8.64, 7.5], [-6.16, -5.92, 8.08], [-8.22, -5.96, 8.25], [-6.16, -7.64, 9.16], [-6.16, -10.57, 9.71], [-8.22, -8.86, 10.54], [-6.16, -8.84, 10.69], [-8.22, -5.78, 11.51], [-6.16, -7.33, 11.87], [-6.16, -10.01, 12.24], [-8.22, -7.13, 13.76], [-4.11, -10.21, 14.13], [-6.16, -8.66, 14.49], [-8.22, -5.96, 15.32], [-6.16, -5.99, 15.44], [-8.22, -7.71, 16.24], [-8.22, -10.59, 16.88], [-6.16, -8.87, 17.69], [-8.22, -8.84, 17.81], [-6.16, -5.78, 18.64], [-8.22, -7.33, 18.99], [-4.11, -10.01, 19.36], [-6.16, -7.13, 20.88], [-6.16, -10.21, 21.25], [-8.22, -8.67, 21.64], [-6.18, -5.96, 22.43], [-8.21, -6.02, 22.53], [-6.13, -7.74, 23.35], [-6.15, -10.57, 24.01], [-4.09, -8.81, 24.95], [-6.19, -8.82, 24.97], [-4.1, -5.91, 25.59], [-6.25, -7.23, 26.01], [-6.13, -9.96, 26.52], [-10.27, -7.21, 6.64], [-10.27, -10.1, 7.02], [-4.11, -8.64, 7.5], [-10.27, -5.92, 8.08], [-4.11, -5.96, 8.25], [-10.27, -7.64, 9.16], [-10.27, -10.57, 9.71], [-4.11, -8.86, 10.54], [-10.27, -8.84, 10.69], [-4.11, -5.78, 11.51], [-10.27, -7.33, 11.87], [-10.27, -10.01, 12.24], [-4.11, -7.13, 13.76], [-8.22, -10.21, 14.13], [-10.27, -8.66, 14.49], [-4.11, -5.96, 15.32], [-10.27, -5.99, 15.44], [-4.11, -7.71, 16.24], [-4.11, -10.59, 16.88], [-10.27, -8.87, 17.69], [-4.11, -8.84, 17.81], [-10.27, -5.78, 18.64], [-4.11, -7.33, 18.99], [-8.22, -10.01, 19.36], [-10.27, -7.13, 20.88], [-10.27, -10.21, 21.25], [-4.1, -8.67, 21.62], [-10.25, -5.97, 22.44], [-4.11, -5.98, 22.58], [-10.29, -7.65, 23.51], [-10.29, -10.54, 24.01], [-8.23, -8.93, 24.85], [-10.24, -8.86, 25.11], [-8.21, -5.66, 25.8], [-10.18, -7.29, 26.32], [-10.28, -10.21, 26.56], [-9.85, -6.74, 44.63], [-3.01, -4.44, 44.01], [-4.38, -2.13, 43.08], [-3.01, -4.44, 41.21], [-4.39, -2.13, 40.3], [-9.87, -6.74, 39.38], [-4.39, -2.13, 37.5], [-9.87, -6.74, 36.58], [-3.03, -4.44, 35.67], [-9.86, -6.74, 33.79], [-3.04, -4.42, 32.86], [-4.42, -2.1, 31.9], [-3.06, -4.43, 30.08], [-8.54, -4.55, 29.15], [-10.07, -7.06, 28.29], [-5.74, -9.05, 44.63], [-7.12, -6.74, 44.01], [-8.49, -4.43, 43.08], [-7.12, -6.74, 41.21], [-8.5, -4.44, 40.3], [-5.76, -9.05, 39.38], [-8.5, -4.44, 37.5], [-5.76, -9.05, 36.58], [-7.13, -6.74, 35.67], [-5.76, -9.05, 33.79], [-7.13, -6.74, 32.89], [-8.52, -4.45, 31.96], [-7.14, -6.78, 30.1], [-4.46, -6.71, 29.09], [-5.89, -9.11, 28.17], [-1.63, -2.13, 44.63], [-7.12, -11.35, 44.01], [-8.49, -9.04, 43.08], [-7.12, -11.36, 41.21], [-8.5, -9.05, 40.3], [-1.66, -2.13, 39.38], [-8.5, -9.05, 37.5], [-1.65, -2.13, 36.58], [-7.13, -11.35, 35.67], [-1.65, -2.13, 33.79], [-7.14, -11.36, 32.89], [-8.51, -9.05, 32.0], [-7.13, -11.38, 30.09], [-4.46, -11.36, 29.2], [-2.07, -2.79, 27.77], [-9.85, -11.35, 44.63], [-11.23, -9.05, 44.01], [-4.38, -6.74, 43.08], [-11.23, -9.05, 41.21], [-4.39, -6.74, 40.3], [-9.87, -11.35, 39.38], [-4.39, -6.74, 37.5], [-9.87, -11.35, 36.58], [-11.24, -9.05, 35.67], [-9.86, -11.35, 33.79], [-11.26, -9.03, 32.89], [-4.42, -6.72, 31.95], [-11.35, -9.03, 30.15], [-8.48, -9.04, 29.23], [-10.13, -11.0, 28.42], [-5.74, -4.44, 44.63], [-7.12, -2.13, 44.01], [-4.38, -11.35, 43.08], [-7.12, -2.13, 41.21], [-4.39, -11.35, 40.3], [-5.76, -4.44, 39.38], [-4.39, -11.35, 37.5], [-5.76, -4.44, 36.58], [-7.13, -2.13, 35.67], [-5.76, -4.44, 33.79], [-7.14, -2.14, 32.85], [-4.41, -11.36, 31.98], [-7.22, -2.11, 30.03], [-4.46, -2.01, 29.06], [-5.86, -4.26, 28.33]], "largest_force_eV_per_A": 0.045}, "run_times": ["structure search with the learned potential PET-MAD and D3 (219 atoms): 379 s on 16 vCPUs (AMD EPYC).", "r²SCAN+rVV10 potentials and edges of a bulk crystal in our DFT code, 2 runs (3 to 12 atoms): 5 to 6 s each on 16 vCPUs (AMD EPYC).", "HSE06 band edges of a bulk crystal in our DFT code, 2 runs (3 to 12 atoms): 6 to 13 s each on 16 vCPUs (AMD EPYC, Intel Xeon).", "r²SCAN+rVV10 relaxation of a slab in our DFT code, 3 runs (75 to 219 atoms): 45 to 1,267 s each on 16 vCPUs (AMD EPYC, Intel Xeon).", "r²SCAN+rVV10 single point of a slab in our DFT code, 3 runs (75 to 219 atoms): 51 to 281 s each on 16 vCPUs (AMD EPYC, Intel Xeon)."]}